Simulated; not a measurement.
{"formula": "Ni6SnS2", "space_group": "I4mm", "property": "a calculation that gave no result", "of": {"calculation": "a calculation under pressure"}, "method": {"name": "a calculation under pressure, for the crystal as relaxed in r²SCAN", "program": "The DFT code for the ground state"}, "caution": "The crystal's structure or ground state is in some doubt; see the notes after the results.", "structure": {"cell": {"a": 3.609, "c": 18.043}, "sites": [["Ni", "2a", 0, 0, 0], ["Ni", "2a", 0, 0, 0.2915], ["Ni", "4b", 0, 0.5, 0.1056], ["Ni", "4b", 0, 0.5, 0.3928], ["Sn", "2a", 0, 0, 0.4984], ["S", "2a", 0, 0, 0.1745], ["S", "2a", 0, 0, 0.8182]], "relaxed_in": "r²SCAN", "starting_structure": "a guess, made by putting other elements into another crystal's structure, and relaxing or resizing it with learned potentials"}, "ground_state": {"method": "r²SCAN", "program": "dft", "energy_above_hull_meV_per_atom": 41, "magnetic_order": "ferrimagnetic", "kind_of_order_is_decided_in_this_method": false}, "notes_on_the_results": {"notes": ["A strained cell's calculation didn't finish.", "The remaining notes are on the crystal's structure and ground state.", "The magnetic order is undecided, since the lowest states are too close to rank with confidence. DFT often gives a metal weak moments that the real one lacks, so this one's may not be real."]}, "run_times": {"this_calculation": ["r²SCAN relaxation in a fixed cell, 13 runs (18 atoms, 392 k-points, spin-polarised): from 4.0 min (5 steps) to 28 min (22 steps) on 16 vCPUs, summing to 3.1 h.", "r²SCAN relaxation in a fixed cell, stopped by an error, 2 runs (18 atoms, 392 k-points, spin-polarised): 12 to 29 min each on 16 vCPUs (Intel Xeon).", "r²SCAN relaxation in a fixed cell, stopped by an error (18 atoms, 392 k-points, spin-polarised): 11 min on 32 vCPUs (Intel Xeon).", "Together these used 66 vCPU-hours."]}}